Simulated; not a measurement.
{"material": "amorphous Ge₂₀Sb₉Te₄₁.₉S₂₉.₁", "family": "chalcogenide glasses", "design": {"Ge": 20, "As": 0, "Sb": 9, "Si": 0, "Ga": 0, "chalcogens": {"Te": 59, "S": 41}}, "nominal_atomic_percent": {"Ge": 20, "Sb": 9, "Te": 41.89, "S": 29.11}, "method": "One small cell of this glass, which a learned potential quenched from the melt. r²SCAN-D3 in the DFT code relaxed the atoms without spin, in a cell whose volume the potential had set, and HSE06 was run on the result. A gap lies between a cell's highest filled and lowest empty levels at Γ. The gap without tail states leaves about four orbitals per hundred atoms out of each band. The formation energy is from the elements' crystals, with no correction. The quench is many orders of magnitude faster than any real melt's, and the glass has no hydrogen or pores, so a deposited film may be denser or lighter. This composition may crystallise or unmix when it is really melted. In tests r²SCAN-D3 lowered the potential's resting cells by 20 to 75 meV/atom, so the potential's structures are approximate.", "check_against_measurements": "None of these values has been checked against measurements.", "atoms_in_the_cell": {"Ge": 16, "S": 23, "Sb": 6, "Te": 33}, "shows_crystalline_order": false, "formation_energy_ev_per_atom": -0.097, "r2scan_gap_ev": 0.905, "r2scan_gap_without_tail_states_ev": 1.338, "hse06_gap_ev": 1.304, "hse06_gap_without_tail_states_ev": 1.774, "relaxation": {"converged": true, "steps": 21, "energy_change_ev": -2.687, "largest_force_left_ev_per_angstrom": 0.053}, "structure_from_the_learned_potential": {"cubic_cell_side_angstrom": 13.612, "positions_angstrom": {"Ge": [[7.843, 6.857, 2.662], [6.443, 5.119, 1.474], [3.109, 11.632, 4.83], [2.523, 1.141, 8.942], [3.135, 11.948, 11.7], [13.537, 8.026, 6.923], [11.015, 2.558, 7.476], [11.982, 6.724, 9.878], [4.852, 0.457, 6.586], [12.75, 0.225, 8.213], [5.41, 5.504, 4.914], [6.269, 7.063, 11.864], [3.326, 8.532, 6.288], [10.251, 12.296, 10.54], [3.442, 2.549, 12.141], [7.622, 2.614, 6.386]], "S": [[11.412, 8.685, 6.991], [0.112, 6.422, 8.485], [8.363, 6.711, 12.57], [1.783, 10.506, 12.719], [1.27, 13.411, 7.622], [8.036, 12.789, 1.473], [5.109, 8.56, 7.638], [4.332, 11.893, 6.658], [6.193, 5.563, 10.217], [3.648, 11.249, 9.668], [6.836, 7.211, 4.685], [8.92, 2.67, 8.249], [3.699, 9.526, 4.292], [4.777, 0.948, 8.786], [6.961, 0.559, 5.787], [12.321, 2.154, 9.267], [11.464, 0.647, 6.399], [11.748, 4.259, 6.26], [8.758, 3.345, 4.632], [12.167, 11.983, 9.342], [6.074, 9.147, 11.138], [1.581, 9.482, 7.408], [5.371, 4.103, 3.193]], "Sb": [[9.615, 5.382, 5.734], [10.421, 12.505, 0.926], [3.982, 8.814, 9.846], [8.536, 4.946, 10.832], [7.566, 11.064, 3.161], [10.852, 11.009, 6.352]], "Te": [[3.841, 13.408, 3.095], [13.538, 4.037, 3.285], [7.493, 3.042, 0.196], [2.158, 3.634, 8.393], [9.869, 10.046, 11.801], [7.664, 9.022, 1.208], [3.051, 2.59, 1.084], [12.455, 9.065, 11.149], [6.023, 2.052, 11.635], [5.287, 12.551, 13.014], [10.414, 0.63, 12.25], [10.308, 10.332, 3.65], [13.595, 7.834, 13.494], [12.049, 4.554, 11.395], [2.821, 6.09, 5.439], [0.203, 7.151, 4.476], [0.468, 11.884, 4.862], [1.588, 4.936, 1.262], [0.194, 10.334, 2.583], [10.797, 1.013, 2.762], [1.68, 0.581, 11.42], [8.154, 12.718, 9.044], [8.282, 10.494, 7.468], [4.589, 6.428, 0.125], [13.432, 1.359, 2.211], [0.569, 12.252, 0.577], [2.508, 4.662, 10.932], [10.378, 6.426, 3.199], [9.533, 6.839, 8.944], [4.558, 10.975, 1.536], [3.292, 1.859, 5.082], [11.623, 5.966, 0.131], [5.753, 4.243, 7.138]]}}, "structure_relaxed_by_dft": {"cubic_cell_side_angstrom": 13.612, "positions_angstrom": {"Ge": [[7.885, 6.621, 2.479], [6.283, 4.952, 1.571], [3.366, 11.754, 4.797], [2.463, 1.292, 8.881], [2.974, 12.027, 11.674], [13.537, 8.138, 6.778], [11.252, 2.594, 7.475], [11.601, 6.874, 9.511], [4.824, 0.635, 6.74], [12.843, 0.254, 8.367], [5.534, 5.496, 4.99], [5.873, 7.064, 12.033], [3.51, 8.499, 6.156], [10.506, 12.357, 10.7], [3.413, 2.884, 12.127], [7.789, 2.616, 6.528]], "S": [[11.817, 9.307, 7.528], [13.491, 6.49, 8.348], [8.019, 6.551, 12.423], [1.389, 10.961, 12.795], [1.298, 13.392, 7.679], [8.42, 12.437, 1.535], [5.148, 8.632, 7.663], [4.413, 12.052, 6.717], [5.578, 6.032, 10.088], [3.017, 11.04, 9.711], [7.103, 7.068, 4.571], [9.214, 2.869, 8.297], [3.936, 9.658, 4.264], [4.657, 0.848, 8.974], [7.001, 0.573, 6.203], [12.552, 2.263, 9.281], [11.489, 0.547, 6.616], [11.948, 4.251, 6.214], [8.903, 3.023, 4.689], [12.518, 12.138, 9.69], [5.475, 9.201, 11.518], [1.794, 9.296, 7.343], [5.515, 3.926, 3.408]], "Sb": [[9.723, 5.196, 5.518], [10.916, 12.134, 1.011], [3.777, 8.643, 9.784], [8.009, 5.294, 10.251], [7.68, 10.761, 3.162], [10.99, 11.081, 5.957]], "Te": [[4.249, 13.425, 3.039], [13.545, 3.93, 3.283], [6.958, 2.599, 0.591], [2.333, 3.694, 8.015], [10.171, 9.929, 11.661], [7.76, 8.818, 1.126], [2.855, 2.707, 1.041], [12.614, 8.978, 10.926], [6.027, 2.694, 11.679], [5.214, 12.699, 12.822], [10.558, 0.488, 12.595], [10.163, 9.508, 3.832], [0.128, 7.407, 13.12], [11.336, 4.755, 11.017], [3.023, 6.21, 5.033], [13.53, 7.501, 4.336], [0.7, 11.74, 4.896], [0.547, 4.22, 0.611], [0.461, 10.311, 2.626], [10.995, 0.378, 3.09], [1.751, 0.868, 11.359], [8.564, 12.927, 9.101], [8.519, 10.897, 7.294], [4.352, 6.197, 0.318], [0.031, 1.065, 3.533], [0.74, 12.651, 0.909], [2.052, 4.653, 10.82], [10.284, 5.602, 2.758], [9.227, 7.288, 8.598], [4.759, 11.186, 1.404], [3.208, 2.142, 5.44], [11.332, 6.197, 13.385], [6.159, 4.417, 7.291]]}}, "run_times": ["a learned potential's quench at 0.5 K/ps in LAMMPS, 4 melts to a run, 4 runs (399 to 401 atoms): 7,702 to 8,303 s each on 4 vCPUs (AMD EPYC).", "a learned potential's quench of 6 small cells in LAMMPS (82 atoms): 253 s on 4 vCPUs (AMD EPYC).", "r²SCAN-D3 relaxation, 6 runs (78 to 82 atoms): 109 to 722 s each on 16 vCPUs (AMD EPYC, Intel Xeon).", "r²SCAN-D3 single point, 6 runs (78 to 82 atoms): 8 to 36 s each on 16 vCPUs (AMD EPYC, Intel Xeon).", "HSE06 single point, 6 runs (78 to 82 atoms): 48 to 117 s each on 16 vCPUs (Intel Xeon)."]}